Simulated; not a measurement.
{"series": "Pairs of Hf on a site of Ga with a defect between the sites in β-Ga2O3, at the charge +2", "what_changes": "the partner", "about": "These values are gathered from the members' own records, and the series may have further members that aren't given here. A pair of members is compared in the methods that have both. The methods disagree on it if two put it in opposite orders, each by more than any stated margin, and it's otherwise too close to tell if one is within that margin. Signs are counted likewise. A percentage is null where the mean size is within the margin. Agreement between methods doesn't show that they're right.", "quantities": [{"quantity": "the relaxation volume with the Fermi level tied to the conduction band's edge, in Å³", "methods_and_checks": ["Plane-wave PAW DFT, from supercells' stresses, with each method on its own lattice. Against measurements, and as a share of their mean size, HSE06 missed the volumes of 12 dopants in Si, Ge, GaAs and diamond by 20% on average, the pressure shifts of 16 levels in Si, Ge, GaAs and InP by 19%, and the traceless dipoles of 6 defects in Si and diamond by 26%, with every clear sign right. Most of those levels' shifts are largely the band's own. No other host was checked, and so no oxide or nitride."], "members": [{"member": "an interstitial H", "note": "In the search this pair lay above its separated parts at every Fermi level, so it isn't bound, and would last only while they can't move.", "HSE06": 26.0, "DD-r²SCAN": 25.5, "r²SCAN": 25.2}, {"member": "an interstitial O", "note": "In the search this pair lay above its separated parts at every Fermi level, so it isn't bound, and would last only while they can't move.", "HSE06": 30.5, "DD-r²SCAN": 29.8, "r²SCAN": 29.2}], "agreement": {"margin": 0.7, "all methods": {"on_each_member's_sign": {"agree": 2, "disagree": 0}, "on_each_pair's_order": {"agree": 1, "disagree": 0}}, "DD-r²SCAN against HSE06": {"on_each_member's_sign": {"agree": 2, "disagree": 0}, "on_each_pair's_order": {"agree": 1, "disagree": 0}, "mean_difference": -0.6, "mean_absolute_difference_as_percent_of_the_mean_size": 2.1, "mean_absolute_difference_in_changes_between_members_as_percent_of_their_mean_size": 4.4}, "r²SCAN against HSE06": {"on_each_member's_sign": {"agree": 2, "disagree": 0}, "on_each_pair's_order": {"agree": 1, "disagree": 0}, "mean_difference": -1.05, "mean_absolute_difference_as_percent_of_the_mean_size": 3.7, "mean_absolute_difference_in_changes_between_members_as_percent_of_their_mean_size": 11.1}}}]}